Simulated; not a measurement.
{"formula": "La3Rh2Si3", "space_group": "Cmcm", "property": "plasma frequency and Fermi velocity", "method": {"name": "r²SCAN", "program": "The DFT code and BoltzTraP2 26.3.1", "known_error": "In our tests on 28 metals, its plasma frequencies missed the measured ones by 13% in the median and were mostly too high, most of all in the magnets Fe and FeSn, at 1.7 and 2.6 times the measured."}, "notes": ["BoltzTraP2 interpolated the bands from 804 irreducible k-points. The sums over the Fermi surface are at 300 K, without spin–orbit coupling. The plasma frequency is Drude's, unscreened. All electrons are taken to have one mean free path λ, which isn't calculated. Correlations that make electrons heavier are left out."], "structure": {"cell": {"a": 4.253, "b": 11.592, "c": 14.531}, "sites": [["La", "4c", 0, 0.151, 0.25], ["La", "8f", 0, 0.4267, 0.1084], ["Rh", "8f", 0, 0.2747, 0.5736], ["Si", "4c", 0, 0.8365, 0.25], ["Si", "8f", 0, 0.1342, 0.046]], "relaxed_in": "r²SCAN", "starting_structure": "a guess, made by putting other elements into another crystal's structure, and relaxing or resizing it with learned potentials"}, "values": {"plasma_frequency_eV": 2.13, "rms_fermi_velocity_1e5_m_per_s": 2.42, "resistivity_times_mean_free_path_1e-16_ohm_m2": 29.0, "lowest_plasma_frequency_eV": 1.7, "highest_plasma_frequency_eV": 2.7, "resistivity_times_mean_free_path_along_best_axis_1e-16_ohm_m2": 18.9, "resistivity_times_mean_free_path_along_worst_axis_1e-16_ohm_m2": 47.4}, "ground_state": {"method": "r²SCAN", "program": "dft", "energy_above_hull_meV_per_atom": 93, "magnetic_order": "none"}, "notes_on_the_results": {"notes": ["The plasma frequency is 2.70 eV along a, 1.84 along c and 1.70 along b, with a root mean square of 2.13. On their own k-mesh, these sums have 0.66 states per eV and atom at the Fermi level.", "The resistivity times λ is 18.9 × 10⁻¹⁶ Ω m² along a, 34.1 along c and 47.4 along b, with a harmonic mean of 29.0."]}, "run_times": {"this_property": ["r²SCAN single point with band energies, 7 runs (16 atoms, 180 k-points): from 14 s (bands at 50 k-points) to 65 s (bands at 804 k-points) on 16 vCPUs (AMD EPYC), summing to 4.5 min.", "BoltzTraP2, band interpolation and Boltzmann transport, 4 runs (16 atoms, 10 bands): from 2 s (50 irreducible k-points) to 6 s (804 irreducible k-points) on 4 vCPUs (AMD EPYC), summing to 14 s.", "Together these used 73 vCPU-minutes."]}}